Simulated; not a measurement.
{"series": "Core-level shifts of Ir in 4H-SiC", "what_changes": "its site, its partner and the charge", "about": "These values are gathered from the members' own records, and the series may have further members that aren't given here. A pair of members is compared in the methods that have both. The methods disagree on it if two put it in opposite orders, each by more than any stated margin, and it's otherwise too close to tell if one is within that margin. Signs are counted likewise. A percentage is null where the mean size is within the margin. Agreement between methods doesn't show that they're right.", "quantities": [{"quantity": "its Ir 4f shift, against the line of Ir_Si(+1) in the same crystal, in eV", "methods_and_checks": ["Each is a ΔSCF shift in VASP, with a whole core hole, on r²SCAN's structure in a cell of 160 sites, and is positive for a higher binding energy. A small v is a vacancy. This method missed its lab check: r²SCAN's shifts of hosts' atoms were a mean 56% off those measured for the same bonds at surfaces, at interfaces and in films, mostly too large at charged defects and too small at neutral ones, and its shifts of guests were 89% off. That of Si–H in silicon had the wrong sign, and no metal's line was checked. Ir's PAW file holds its 5s and 5p shells frozen. It wasn't tested, but in our tests on gas molecules such files made W's and Pt's 4f shifts 31 and 4% larger than all-electron ΔSCF's in PySCF."], "members": [{"member": "Ir_i(+1)", "note": "The Ir has 3 C at 1.83 to 2.16 Å and 4 Si at 2.18 to 2.46 Å.", "r²SCAN": -0.97, "HSE06": -1.18, "PBEsol": -0.82}, {"member": "Ir_i(+3)", "note": "The Ir has 6 C at 2.18 to 2.21 Å and 6 Si at 2.20 to 2.69 Å.", "r²SCAN": 1.57, "HSE06": 1.65, "PBEsol": 1.57}, {"member": "Ir_i(-1)", "note": "The Ir has 4 C at 2.02 to 2.24 Å and 6 Si at 2.15 to 2.59 Å.", "r²SCAN": -2.65, "HSE06": -2.97, "PBEsol": -2.33}], "agreement": {"margin": 0.1, "all methods": {"on_each_member's_sign": {"agree": 3, "disagree": 0}, "on_each_pair's_order": {"agree": 3, "disagree": 0}}, "HSE06 against r²SCAN": {"on_each_member's_sign": {"agree": 3, "disagree": 0}, "on_each_pair's_order": {"agree": 3, "disagree": 0}, "mean_difference": -0.15, "mean_absolute_difference_as_percent_of_the_mean_size": 11.8, "mean_absolute_difference_in_changes_between_members_as_percent_of_their_mean_size": 9.5}, "PBEsol against r²SCAN": {"on_each_member's_sign": {"agree": 3, "disagree": 0}, "on_each_pair's_order": {"agree": 3, "disagree": 0}, "mean_difference": 0.157, "mean_absolute_difference_as_percent_of_the_mean_size": 9.1, "mean_absolute_difference_in_changes_between_members_as_percent_of_their_mean_size": 7.6}}}]}